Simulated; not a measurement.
{"formula": "LaYRu2Sn2", "space_group": "Cm", "property": "orbital make-up of the electronic states", "method": {"name": "r²SCAN, with Löwdin's projections of the states", "program": "our DFT code", "known_error": "In our tests on 61 crystals, our DFT code and VASP agreed within 0.05 eV on a centre and 1 point on a share nine times in ten, but another choice of orbitals often changes a share by 10 to 60% of itself, and typically moves a centre by 0.1 eV, or by 0.3 for an early metal's d and 0.7 for a metal's p."}, "notes": ["Our DFT code projects the states on free atoms' orbitals, made orthogonal by Löwdin's method, and our own script averages over energy, so counts and shares are approximate.", "A shell's centre is the mean energy of the middle 80% of its filled states, over all its element's atoms, and its marks are the means around their 10% and 90% points. Its count includes its share of the bonds, so a formally empty shell has one too.", "Energies are from the Fermi level, and states are counted down to −12 eV, or −17 for La 5d, Y 4d, Sn 5s and Sn 5p. A shell may have gaps between its marks, so its centre is a mean and needn't be a level. Weight in a distant band can pull a mark far out, and the centre too.", "Densities of states are of both spins, and are converged to about 5%, except beside narrow peaks and in dips. Those at the Fermi level are averaged over about 0.1 eV, so beside a steep edge they take in its tail.", "The rest of the states lies in shells that aren't named, such as most elements' outer s, or in no orbital, as between the atoms. Most metals' empty p shells aren't projected on, so their neighbours' counts and shares take in part of that weight.", "The d shells of La and Y are wide enough to take in part of the neighbours' states, so their weight in the filled states and at the Fermi level can be too high.", "The f shell of La is empty in the free atom, so its count is mixed in from other states, and its weight in the filled states and at the Fermi level depends much on the projection.", "These states are calculated without spin–orbit coupling, which would split Sn 5p."], "values": {"filled_shells": {"La 5d": {"electrons_per_atom": 2.2, "centre_eV": -2.25, "lower_mark_eV": -5.5, "upper_mark_eV": -0.6}, "La 4f": {"electrons_per_atom": 0.3, "centre_eV": -1.36, "lower_mark_eV": -3.0, "upper_mark_eV": -0.3}, "Y 4d": {"electrons_per_atom": 1.9, "centre_eV": -2.14, "lower_mark_eV": -5.6, "upper_mark_eV": -0.6}, "Ru 4d": {"electrons_per_atom": 7.5, "centre_eV": -1.88, "lower_mark_eV": -3.5, "upper_mark_eV": -0.6}, "Sn 5s": {"electrons_per_atom": 1.4, "centre_eV": -7.66, "lower_mark_eV": -8.8, "upper_mark_eV": -4.0}, "Sn 5p": {"electrons_per_atom": 2.7, "centre_eV": -2.67, "lower_mark_eV": -5.0, "upper_mark_eV": -0.6}}, "states_at_the_fermi_level_per_eV_per_atom": 0.33, "mean_states_per_eV_per_atom_in_ranges_from_the_fermi_level": {"−1.5 to 0 eV": 0.95, "−0.3 to 0 eV": 0.52, "0 to 0.3 eV": 0.4, "0 to 1.5 eV": 0.47}, "shares_at_the_fermi_level_percent": {"Ru 4d": 46, "Sn 5p": 22, "La 5d": 11, "Y 4d": 8, "Sn 5s": 2, "La 4f": 2, "the rest": 8}, "states_at_the_fermi_level_per_eV_per_atom_of_its_element": {"La 5d": 0.22, "La 4f": 0.044, "Y 4d": 0.16, "Ru 4d": 0.45, "Sn 5s": 0.023, "Sn 5p": 0.21}}, "structure": {"cell": {"a": 11.611, "b": 4.767, "c": 5.19, "beta": 102.99}, "sites": [["La", "2a", 0, 0, 0], ["Y", "2a", 0.258, 0, 0.6468], ["Ru", "2a", 0.3271, 0, 0.1918], ["Ru", "2a", 0.9429, 0, 0.4933], ["Sn", "2a", 0.5453, 0, 0.5083], ["Sn", "2a", 0.7262, 0, 0.1433]], "relaxed_in": "r²SCAN", "starting_structure": "a guess, made by putting other elements into another crystal's structure, and relaxing or resizing it with learned potentials"}, "ground_state": {"method": "r²SCAN", "program": "our DFT code", "energy_above_hull_meV_per_atom": 72, "magnetic_order": "none"}, "notes_on_the_results": {"notes": ["Within 1.5 eV of the Fermi level the density of states, per eV and atom and averaged over about 0.1 eV, is highest (1.29) at the lower end of that range. Within 1.5 eV of the Fermi level it is lowest (0.27) at +0.70 eV."]}, "run_times": {"this_property": ["Our DFT code, r²SCAN single point with density of states (6 atoms, 448 k-points, 2,925-point k-mesh for the density of states): 58 s on 16 vCPUs (AMD EPYC)."]}}